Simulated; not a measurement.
{"formula": "AgAlSiSe4", "space_group": "I-4", "property": "infrared spectrum", "method": {"name": "r²SCAN+rVV10, from the harmonic vibrations at Γ and the Born charges, with the response to a field in r²SCAN", "program": "our DFT code", "known_error": "In our tests of r²SCAN on 200 measured infrared and Raman lines of 41 crystals, half of the frequencies were within 1.6% and nine in ten within 7%, soft ones worst, but no intensity was compared with a measurement."}, "notes": ["By symmetry, the optical modes are 3A, seen in Raman spectra alone; and 5B + 5E, seen in both Raman and infrared spectra.", "Only a few kinds of bond are examined in naming a mode's motion, so it may also stretch others.", "The lines are at their harmonic, transverse frequencies. Stability away from Γ wasn't calculated. Intensities are areas, averaged over directions and for a mole of the formula as it's written. A relative one has the largest as 100, and is null where symmetry forbids the line. Brackets give the direction of the field that is absorbed. Only the main shares of the kinetic energy are given.", "The remaining notes are on the crystal's structure and ground state.", "r²SCAN+rVV10 puts Cu's and Ag's filled d levels too high, so such a compound's gap is typically 0.6 to 1.1 eV too narrow, and can close."], "structure": {"cell": {"a": 5.766, "c": 10.184}, "sites": [["Ag", "2a", 0, 0, 0], ["Al", "2c", 0, 0.5, 0.25], ["Si", "2b", 0, 0, 0.5], ["Se", "8g", 0.2166, 0.2304, 0.6354]], "relaxed_in": "r²SCAN+rVV10", "starting_structure": "a guess, made by putting other elements into a structure that a learned potential had relaxed, and scaling its cell"}, "values": {"infrared_active_lines": 10, "strongest_line_cm-1": 355, "its_intensity_km_per_mol": 726, "total_intensity_km_per_mol": 2035, "highest_polar_longitudinal_frequency_cm-1": 436, "lines": [{"frequency_cm-1": 51, "symmetry": "E (⊥ c)", "relative_intensity": 0, "raman_active": true, "kinetic_energy": "Se 51%, Ag 44%"}, {"frequency_cm-1": 71, "symmetry": "B (∥ c)", "relative_intensity": 0, "raman_active": true, "kinetic_energy": "Ag 65%, Se 25%"}, {"frequency_cm-1": 135, "symmetry": "E (⊥ c)", "relative_intensity": 0, "raman_active": true, "kinetic_energy": "Se 78%"}, {"frequency_cm-1": 136, "symmetry": "A", "relative_intensity": null, "raman_active": true, "kinetic_energy": "Se 100%"}, {"frequency_cm-1": 136, "symmetry": "B (∥ c)", "relative_intensity": 4, "raman_active": true, "kinetic_energy": "Se 84%"}, {"frequency_cm-1": 153, "symmetry": "E (⊥ c)", "relative_intensity": 7, "raman_active": true, "kinetic_energy": "Se 69%, Ag 25%"}, {"frequency_cm-1": 181, "symmetry": "A", "relative_intensity": null, "raman_active": true, "kinetic_energy": "Se 100%"}, {"frequency_cm-1": 182, "symmetry": "B (∥ c)", "relative_intensity": 4, "raman_active": true, "kinetic_energy": "Se 86%"}, {"frequency_cm-1": 226, "symmetry": "A", "relative_intensity": null, "raman_active": true, "kinetic_energy": "Se 100%"}, {"frequency_cm-1": 298, "symmetry": "B (∥ c)", "relative_intensity": 61, "raman_active": true, "kinetic_energy": "Al 73%, Se 26%", "motion": "stretches Al–Se"}, {"frequency_cm-1": 355, "symmetry": "E (⊥ c)", "relative_intensity": 100, "raman_active": true, "kinetic_energy": "Al 69%, Se 21%", "motion": "stretches Al–Se"}, {"frequency_cm-1": 407, "symmetry": "E (⊥ c)", "relative_intensity": 75, "raman_active": true, "kinetic_energy": "Si 72%", "motion": "stretches Si–Se"}, {"frequency_cm-1": 421, "symmetry": "B (∥ c)", "relative_intensity": 28, "raman_active": true, "kinetic_energy": "Si 82%", "motion": "stretches Si–Se"}]}, "ground_state": {"method": "r²SCAN+rVV10", "program": "our DFT code", "energy_above_hull_meV_per_atom": 0, "magnetic_order": "none"}, "repeats": [{"of": "the infrared spectrum", "report": ["Where the record gives no value, any figure that this repeat has for it isn't a value either.", "The force constants were calculated again, by displacements in VASP with r²SCAN+rVV10, on the first calculation's structure, with no atom relaxed again. The highest mode lies at 422 cm⁻¹. The line at 355 cm⁻¹ moves to 355. The strengths rest on Born charges from finite fields in VASP with r²SCAN+rVV10. The strongest line, at 355 cm⁻¹ and of symmetry E, has 719 km/mol for each formula unit. All the infrared modes together have 2018, or 11.92 km/mol for each Å³. The strongest has 36% of the whole spectrum's strength."]}], "notes_on_the_results": {"notes": ["The Born charges, as means over directions and each element's atoms, are 1.04 for Ag, 2.61 for Al, 2.73 for Si and −1.59 for Se. A line's dipole needn't follow from the mean Born charges, since their principal values run from −2.45 to −0.91 for Se."]}, "run_times": {"this_property": ["Our DFT code, r²SCAN+rVV10 finite-difference Γ-point phonons with their ground state (7 atoms, 5×5×5 k-mesh): 48 s on 16 vCPUs (AMD EPYC).", "Our DFT code, r²SCAN DFPT permittivity and Born charges with their ground state (7 atoms, 5×5×5 k-mesh, further k-points of its own for the field's response): 17 s on 16 vCPUs (AMD EPYC).", "Together these used 17 vCPU-minutes."]}}